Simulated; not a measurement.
{"material": "Fd-3m YRh₂(110) on P2₁/m ZrSe₃(001)", "family": "metals on semiconductors and insulators", "design": {"substrate": "ZrSe3", "film": "YRh2", "fit": 1}, "method": "One abrupt interface between two stoichiometric slabs in vacuum, at 0 K, with the film strained to the substrate. Indices are on the axes of each space group's standard setting. Each crystal was relaxed beforehand in r²SCAN+rVV10 in VASP. The learned potential PET-MAD ranked its faces and endings, and with D3 chose the arrangement, and but for magnetic metals and some other magnets set the film's thinning and inner displacements and each slab's far face, which DFT holds as they are. r²SCAN+rVV10 in our DFT code (PAW, 480 eV, dipole correction) relaxed up to 6 Å on each side of the interface, and the same atoms of each slab alone, for up to three pairs of endings. The values are those of the pair with the highest work of separation less the cost of its two cuts, which is the potential's less what the bare slabs gain in DFT. Band edges are those of the unstrained bulk crystals in HSE06, plus any spin–orbit shift from r²SCAN in VASP, lined up by the atoms' potentials in each slab's middle, and followed to the interface along any field there.", "check_against_measurements": {"summary": "The barriers were compared with published measurements on 249 pairs, whatever face was measured and with a pair's two barriers related by its measured gap, and were 0.45 eV off for electrons and 0.53 for holes (root mean square), with the largest misses on wide gaps. Their differences between two substrates under one metal beat predicting none, though for electrons only narrowly without the gaps of over 5 eV, but those between two metals on one substrate didn't: they were 0.44 eV off against 0.38, though 70% of those measured at 0.2 eV or more had the right sign. The works were compared with those of 62 pairs, mostly from liquid drops on ceramics or glass and then raised by 28% (the median by which the solid metals' calculated surface energies exceed their liquids' measured surface tensions), and were 0.76 J/m² too high on average, most of all on nitrides, SiC and diamond, and their differences were worse than predicting none (1.04 against 0.54 J/m²). The dipole is unchecked. Where two metals' barriers were calculated to differ by 0.65 eV or more, the measured difference was typically a third of that, so a ranking of metals is the calculation's, and may not hold in real contacts. The 25 electron barriers that were calculated at 0.6 eV or less, with 1.5 eV or more for holes, were 0.5 eV too low on average. About a fifth of the library was added after this comparison: most of its magnets, ordered alloys and semimetals, every crystal of over 24 atoms, and those with Pr, Nd or a noble gas. Eleven electron barriers with those metals, seven of them Cr's, were then 0.77 eV off, or 0.43 without Cr on BN, which was 2.2 eV too low. Three more were stopped unfinished.", "properties": {"electron barrier": {"bar": "missed, with an error in a change of substrate of 0.63 eV, against a bar of 0.40 and 1.31 for predicting no change", "least_change_taken_as_resolved": "0.65 eV"}, "hole barrier": {"bar": "missed, with an error in a change of substrate of 0.80 eV, against a bar of 0.40 and 1.71 for predicting no change", "least_change_taken_as_resolved": "0.8 eV"}}, "failed": {"a barrier's change between two metals on one substrate": "an error of 0.44 eV, against a bar of 0.40 and 0.38 for predicting no change", "work of separation": "an error in a change of 1.04 J/m², against a bar of 0.45 and 0.54 for predicting no change"}}, "known_limit": "Against measurements of liquid metals on crystals with a gap, this method's works of separation did worse than predicting no change. They are those of ideal, clean faces, and can be many times the measured ones, above all on diamond, SiC and nitrides.", "warnings": ["Nothing tests how far the two crystals would react in time, or whether this interface could be grown. Other faces, endings or oxygen contents can give very different values."], "caution": "Some of these results are doubtful; see the notes after them.", "substrate": {"formula": "ZrSe3", "space_group": "P2_1/m", "lattice_lengths_A": [5.418, 3.761, 9.544], "face": "(001)", "cells_in_the_ending": 1, "outer_planes_before_relaxing": "Se₂, Zr at 1.7 Å, Se at 2.6 Å", "on_the_relaxed_bare_face": "each element's outermost atom lies at a depth of 0.0 Å for Se and 1.6 Å for Zr", "hse06_gap_eV": 0.95, "r2scan_rvv10_gap_without_spin_orbit_coupling_eV": 0.56, "spin_orbit_coupling_included": true, "bare_ionisation_energy_eV": 5.71, "bare_electron_affinity_eV": 4.76}, "film": {"formula": "YRh2", "space_group": "Fd-3m", "lattice_lengths_A": [7.482, 7.482, 7.482], "face": "(110)", "cells_in_the_ending": 1, "outer_planes_before_relaxing": "Rh, Y₂Rh₂ at 1.3 Å, Rh₂ at 2.6 Å (the cut goes through a plane of Rh₂, and leaves it partly filled, with Rh)", "on_the_relaxed_bare_face": "each element's outermost atom lies at a depth of 0.0 Å for Rh and 1.0 Å for Y", "note": "The lattice lengths are the unstrained crystal's, and the bare levels the strained film's.", "bare_work_function_eV": 3.99}, "fit": "1 cell of YRh₂(110) on 2 of ZrSe₃(001), with [1-10] along [100], in 40.8 Å² and 78 atoms; the film is strained by +2.4% and +0.5% in the plane and −1.2% along its normal", "values": {"electron_barrier_eV": 0.03, "hole_barrier_eV": 0.92, "work_of_separation_J_per_m2": 2.05, "shortest_distance_across_A": 2.54, "interface_dipole_eV": -0.8}, "standard_errors": {"electron_barrier_eV": 0.2, "hole_barrier_eV": 0.2, "interface_dipole_eV": 0.22, "shortest_distance_across_A": 0.03}, "definitions": {"electron_barrier_eV": "The substrate's conduction edge less the Fermi level.", "hole_barrier_eV": "The Fermi level less the substrate's valence edge.", "work_of_separation_J_per_m2": "The energy to part the interface into two relaxed slabs, with the film still strained.", "shortest_distance_across_A": "The shortest distance between an atom of the substrate and one of the film.", "interface_dipole_eV": "How far joining raises the film's levels against the substrate's, from where a common vacuum level puts them.", "standard_errors": "Rough allowances for tied endings, a field in a slab, charge in r²SCAN's bands or a semimetal's gap on the k-mesh. They aren't statistical, and leave out the method's own error."}, "search": ["the learned potential PET-MAD, with D3's dispersion, relaxed 30 placings of 3 pairs of endings, and has a work of separation of 2.24 J/m² for this one", "ZrSe₃ ends, before relaxing and in one cell of its face, in Se₂, Zr at 1.7 Å, Se at 2.6 Å", "YRh₂ ends, before relaxing and in one cell of its face, in Rh, Y₂Rh₂ at 1.3 Å, Rh₂ at 2.6 Å (the cut goes through a plane of Rh₂, and leaves it partly filled, with Rh)"], "other_endings": ["in the same DFT with YRh₂ ending in Rh₂, Y₂Rh₂ at 1.3 Å, Rh₂ at 2.6 Å, which ranks 0.02 J/m² behind: electron barrier 0.05 eV, hole barrier 0.89 eV, dipole −0.64 eV and work of separation 2.04 J/m², with a bare work function of 4.17 eV for YRh₂ and Rh–Se nearest across (its joined cell's furthest atom, of Se, moved 0.36 Å; less sure, for charge in r²SCAN's own bands)", "in the same DFT with YRh₂ ending in Y₂Rh₂, Rh₂ at 1.3 Å, Y₂Rh₂ at 2.6 Å, which ranks 0.13 J/m² behind: electron barrier 0.06 eV, hole barrier 0.88 eV, dipole −1.25 eV and work of separation 1.95 J/m², with a bare work function of 3.57 eV for YRh₂ and Rh–Se nearest across (its joined cell's furthest atom, of Y, moved 0.34 Å; less sure, for charge in r²SCAN's own bands)", "another pair of endings ties with the first, in this ranking or in the potential's alone, so its values could have come first"], "bonding": "shortest distance across 2.54 Å (Rh–Se, the film's atom first); contacts within 1.17 times their covalent radii and 0.7 Å of both atoms' shortest: Rh–Se 14.7 per nm² at 2.54–2.65 Å, Rh–Zr 2.5 per nm² at 2.76 Å, Y–Se 9.8 per nm² at 2.93–2.95 Å", "structure": {"cell_A": [[0.0, 5.418, 0.0], [-7.522, 0.0, 0.0], [0.0, 0.0, 53.76]], "symbols": "Se Se Zr Se Se Zr Se Se Se Se Zr Se Se Zr Se Se Se Se Zr Se Se Zr Se Se Se Se Zr Se Se Zr Se Se Se Se Zr Se Se Zr Se Se Se Se Zr Se Se Zr Se Se Rh Y Y Rh Rh Rh Rh Y Y Rh Rh Rh Rh Y Y Rh Rh Rh Rh Y Y Rh Rh Rh Rh Y Y Rh Rh Rh", "substrate_atoms": 48, "positions_from_the_learned_potential_A": [[-2.82, 5.23, 7.33], [-2.83, 2.16, 7.36], [-0.94, 0.98, 8.98], [-0.94, 3.69, 9.97], [-2.82, 0.98, 10.96], [-2.82, 3.69, 11.95], [-0.94, 2.49, 13.55], [-0.94, 4.84, 13.61], [-2.82, 1.06, 16.79], [-2.82, 3.41, 16.85], [-0.94, 2.21, 18.45], [-0.94, 4.92, 19.42], [-2.82, 2.21, 20.44], [-2.82, 4.92, 21.41], [-0.94, 3.72, 23.02], [-0.94, 0.66, 23.07], [-2.82, 2.29, 26.25], [-2.82, 4.64, 26.31], [-0.94, 3.45, 27.91], [-0.96, 0.74, 28.91], [-2.81, 3.45, 29.91], [-2.78, 0.75, 30.9], [-0.99, 4.79, 32.5], [-0.99, 2.1, 32.5], [-6.58, 5.23, 7.33], [-6.59, 2.16, 7.36], [-4.7, 0.98, 8.98], [-4.7, 3.69, 9.97], [-6.58, 0.98, 10.96], [-6.58, 3.69, 11.95], [-4.7, 2.49, 13.55], [-4.7, 4.84, 13.61], [-6.58, 1.06, 16.79], [-6.58, 3.41, 16.85], [-4.7, 2.21, 18.45], [-4.7, 4.92, 19.42], [-6.58, 2.21, 20.44], [-6.58, 4.92, 21.41], [-4.7, 3.72, 23.02], [-4.7, 0.66, 23.07], [-6.58, 2.29, 26.25], [-6.58, 4.64, 26.31], [-4.7, 3.45, 27.91], [-4.68, 0.74, 28.93], [-6.58, 3.45, 29.9], [-6.61, 0.74, 30.84], [-4.63, 4.79, 32.5], [-4.63, 2.11, 32.51], [-6.24, 0.74, 46.43], [-3.66, 0.74, 45.32], [-5.77, 3.44, 45.49], [-0.85, 4.8, 45.17], [-0.85, 2.09, 45.17], [-2.81, 3.44, 44.19], [-6.52, 0.74, 43.94], [-7.44, 3.45, 42.71], [-1.78, 0.74, 42.7], [-4.62, 2.11, 42.78], [-4.62, 4.78, 42.78], [-6.45, 0.74, 41.39], [-2.71, 3.45, 41.5], [-3.67, 0.74, 40.13], [-5.52, 3.45, 40.13], [-0.84, 4.81, 40.13], [-0.84, 2.1, 40.13], [-2.76, 3.45, 38.83], [-6.47, 0.74, 38.82], [-7.45, 3.46, 37.59], [-1.77, 0.74, 37.56], [-4.62, 2.09, 37.44], [-4.6, 4.81, 37.44], [-6.53, 0.73, 36.27], [-2.71, 3.44, 36.21], [-3.48, 0.73, 34.83], [-5.68, 3.44, 34.9], [-0.83, 4.79, 34.98], [-0.83, 2.11, 34.98], [-6.46, 0.73, 33.58]], "relaxed_positions_A": [[-2.82, 5.23, 7.33], [-2.83, 2.16, 7.36], [-0.94, 0.98, 8.98], [-0.94, 3.69, 9.97], [-2.82, 0.98, 10.96], [-2.82, 3.69, 11.95], [-0.94, 2.49, 13.55], [-0.94, 4.84, 13.61], [-2.82, 1.06, 16.79], [-2.82, 3.41, 16.85], [-0.94, 2.21, 18.45], [-0.94, 4.92, 19.42], [-2.82, 2.21, 20.44], [-2.82, 4.92, 21.41], [-0.94, 3.72, 23.02], [-0.94, 0.66, 23.07], [-2.82, 2.29, 26.25], [-2.82, 4.64, 26.31], [-0.94, 3.45, 27.91], [-0.97, 0.74, 28.88], [-2.8, 3.45, 29.91], [-2.77, 0.74, 30.91], [-0.98, 4.79, 32.49], [-0.98, 2.11, 32.49], [-6.58, 5.23, 7.33], [-6.59, 2.16, 7.36], [-4.7, 0.98, 8.98], [-4.7, 3.69, 9.97], [-6.58, 0.98, 10.96], [-6.58, 3.69, 11.95], [-4.7, 2.49, 13.55], [-4.7, 4.84, 13.61], [-6.58, 1.06, 16.79], [-6.58, 3.41, 16.85], [-4.7, 2.21, 18.45], [-4.7, 4.92, 19.42], [-6.58, 2.21, 20.44], [-6.58, 4.92, 21.41], [-4.7, 3.72, 23.02], [-4.7, 0.66, 23.07], [-6.58, 2.29, 26.25], [-6.58, 4.64, 26.31], [-4.7, 3.45, 27.91], [-4.69, 0.74, 28.92], [-6.59, 3.45, 29.9], [-6.63, 0.74, 30.85], [-4.65, 4.8, 32.48], [-4.65, 2.09, 32.48], [-6.26, 0.73, 46.44], [-3.68, 0.73, 45.34], [-5.8, 3.44, 45.51], [-0.88, 4.8, 45.19], [-0.87, 2.09, 45.19], [-2.84, 3.44, 44.21], [-6.54, 0.73, 43.96], [-7.47, 3.45, 42.73], [-1.81, 0.74, 42.72], [-4.65, 2.11, 42.8], [-4.65, 4.78, 42.8], [-6.48, 0.74, 41.4], [-2.74, 3.45, 41.52], [-3.7, 0.74, 40.15], [-5.55, 3.45, 40.15], [-0.86, 4.8, 40.15], [-0.86, 2.1, 40.15], [-2.76, 3.45, 38.86], [-6.51, 0.74, 38.83], [-7.46, 3.45, 37.58], [-1.78, 0.74, 37.55], [-4.64, 2.09, 37.48], [-4.64, 4.8, 37.48], [-6.5, 0.74, 36.28], [-2.73, 3.45, 36.27], [-3.45, 0.74, 34.79], [-5.7, 3.45, 34.88], [-0.86, 4.78, 35.02], [-0.86, 2.11, 35.02], [-6.54, 0.74, 33.61]], "largest_force_eV_per_A": 0.047}, "notes_on_the_results": {"warnings": ["The Fermi level has reached r²SCAN's own conduction band, whose carriers hold it back, so the barriers are less sure. The edges are read just behind the relaxed atoms."]}, "run_times": ["structure search with the learned potential PET-MAD and D3 (78 atoms): 111 s on 16 vCPUs (Intel Xeon).", "r²SCAN+rVV10 potentials and edges of a bulk crystal in our DFT code (8 atoms): 10 s on 16 vCPUs (AMD EPYC).", "HSE06 band edges of a bulk crystal in our DFT code (8 atoms): 9 s on 16 vCPUs (AMD EPYC).", "r²SCAN+rVV10 relaxation of a slab in our DFT code, 7 runs (30 to 78 atoms): 36 to 507 s each on 16 vCPUs (AMD EPYC, Intel Xeon).", "r²SCAN+rVV10 single point of a slab in our DFT code, 7 runs (30 to 78 atoms): 39 to 694 s each on 16 vCPUs (AMD EPYC, Intel Xeon)."]}